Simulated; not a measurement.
{"formula": "Cs2LiPS4", "space_group": "P-1", "property": "band gap", "method": {"name": "HSE06, without phonons or spin–orbit coupling, but for the values that name the coupling", "program": "dft", "known_error": "In our tests on crystals other than halides to which it gave 4 to 6 eV, HSE06 missed 14 measured band gaps by 0.4 eV on average, nearly always too narrow, and 28 edges of absorption by as much, either way."}, "notes": ["Coordinates of k are in the reciprocal axes of the conventional cell."], "caution": "The crystal's structure or ground state is in some doubt; see the notes after the results.", "structure": {"cell": {"a": 6.567, "b": 7.124, "c": 10.581, "alpha": 73.92, "beta": 76.12, "gamma": 71.34}, "sites": [["Cs", "2i", 0.2125, 0.2554, 0.09], ["Cs", "2i", 0.2759, 0.0003, 0.697], ["Li", "2i", 0.1612, 0.5618, 0.5574], ["P", "2i", 0.351, 0.6326, 0.272], ["S", "2i", 0.2402, 0.3823, 0.3776], ["S", "2i", 0.2406, 0.8464, 0.3868], ["S", "2i", 0.2419, 0.7478, 0.094], ["S", "2i", 0.3142, 0.4581, 0.7593]], "relaxed_in": "r²SCAN+rVV10", "starting_structure": "a guess, made by putting other elements into another crystal's structure, and relaxing or resizing it with learned potentials"}, "values": {"band_gap_eV": 4.01, "gap_type": "indirect, but nearly direct", "valence_top_at": "zone-boundary point k = (0.5, 0.5, 0.5)", "conduction_bottom_at": "Γ", "least_direct_gap_eV": 4.02, "least_direct_gap_at": "Γ", "band_gap_with_spin_orbit_eV": 4.01}, "ground_state": {"method": "r²SCAN+rVV10", "program": "dft", "energy_above_hull_meV_per_atom": 14, "band_gap_eV": 3.26, "magnetic_order": "none"}, "notes_on_the_results": {"notes": ["Spin–orbit coupling doesn't change the gap in r²SCAN on this structure, and so is taken not to change HSE06's.", "The remaining notes are on the crystal's structure and ground state.", "The crystal lies 14 meV per atom above another structure of this formula, one from our own calculations in space group C2/c."]}, "run_times": {"this_property": ["HSE06 single point with band energies (16 atoms, 18 k-points, bands at 9 k-points): 21 s on 16 vCPUs (Intel Xeon).", "r²SCAN single point (16 atoms, 24 k-points): 18 s on 4 vCPUs (Intel Xeon).", "r²SCAN single point (16 atoms, 90 k-points): 11 s on 16 vCPUs (Intel Xeon).", "r²SCAN single point with band energies, 3 runs (16 atoms, 24 k-points): from 9 s (bands at 45 k-points) to 17 s (bands at 77 k-points) on 16 vCPUs (Intel Xeon), summing to 38 s.", "r²SCAN+SOC single point with band energies (16 atoms, 24 k-points, with a search for the band edges over many further k-points): 37 s on 16 vCPUs (Intel Xeon).", "Together these used 30 vCPU-minutes.", "Of these, the runs added for a study of the band edges with spin–orbit coupling (methods run: r²SCAN, r²SCAN+SOC) used 24 vCPU-minutes.", "A calculation may also rest on runs that weren't added for it."]}}